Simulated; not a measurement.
{"formula": "Zr5Mn4Ni", "space_group": "P4/mmm", "property": "orbital make-up of the electronic states", "method": {"name": "r²SCAN, with Löwdin's projections of the states", "program": "our DFT code", "known_error": "In our tests on 61 crystals, our DFT code and VASP agreed within 0.05 eV on a centre and 1 point on a share nine times in ten, but another choice of orbitals often changes a share by 10 to 60% of itself, and typically moves a centre by 0.1 eV, or by 0.3 for an early metal's d and 0.7 for a metal's p."}, "notes": ["Our DFT code projects the states on free atoms' orbitals, made orthogonal by Löwdin's method, and our own script averages over energy, so counts and shares are approximate.", "A shell's centre is the mean energy of the middle 80% of its filled states, over all its element's atoms, and its marks are the means around their 10% and 90% points. Its count includes its share of the bonds, so a formally empty shell has one too.", "Energies are from the Fermi level, and states are counted down to −12 eV, or −17 for Zr 4d. A shell may have gaps between its marks, so its centre is a mean and needn't be a level. Weight in a distant band can pull a mark far out, and the centre too.", "Densities of states are of both spins, and are converged to about 5%, except beside narrow peaks and in dips. Those at the Fermi level are averaged over about 0.1 eV, so beside a steep edge they take in its tail.", "The rest of the states lies in shells that aren't named, such as most elements' outer s, or in no orbital, as between the atoms. Most metals' empty p shells aren't projected on, so their neighbours' counts and shares take in part of that weight.", "The remaining notes are on the crystal's structure and ground state.", "r²SCAN can give a metal moments that are too large, or that the real one lacks, and can choose the wrong order.", "r²SCAN's large moments on Mn made several metals' volumes over 5% too large in our tests."], "caution": "The crystal's structure or ground state is in some doubt; see the notes after the results.", "values": {"filled_shells": {"Zr 4d": {"electrons_per_atom": 3.3, "centre_eV": -1.79, "lower_mark_eV": -3.7, "upper_mark_eV": -0.4}, "Mn 3d": {"electrons_per_atom": 5.6, "centre_eV": -2.6, "lower_mark_eV": -3.6, "upper_mark_eV": -0.9}, "Ni 3d": {"electrons_per_atom": 8.8, "centre_eV": -2.23, "lower_mark_eV": -3.2, "upper_mark_eV": -1.0}}, "states_at_the_fermi_level_per_eV_per_atom": 0.7, "mean_states_per_eV_per_atom_in_ranges_from_the_fermi_level": {"−1.5 to 0 eV": 1.05, "−0.3 to 0 eV": 0.81, "0 to 0.3 eV": 0.78, "0 to 1.5 eV": 0.98}, "shares_at_the_fermi_level_percent": {"Zr 4d": 51, "Mn 3d": 22, "Ni 3d": 7, "the rest": 20}, "states_at_the_fermi_level_per_eV_per_atom_of_its_element": {"Zr 4d": 0.72, "Mn 3d": 0.38, "Ni 3d": 0.48}}, "structure": {"cell": {"a": 3.09, "c": 19.211}, "sites": [["Zr", "1a", 0, 0, 0], ["Zr", "2g", 0, 0, 0.2056], ["Zr", "2g", 0, 0, 0.4116], ["Mn", "2h", 0.5, 0.5, 0.1044], ["Mn", "2h", 0.5, 0.5, 0.3099], ["Ni", "1d", 0.5, 0.5, 0.5]], "relaxed_in": "r²SCAN", "starting_structure": "a guess, made by putting other elements into a known structure and scaling its cell"}, "ground_state": {"method": "r²SCAN", "program": "our DFT code", "energy_above_hull_meV_per_atom": 115, "magnetic_order": "ferrimagnetic", "kind_of_order_is_decided_in_this_method": false}, "notes_on_the_results": {"notes": ["Within 1.5 eV of the Fermi level the density of states, per eV and atom and averaged over about 0.1 eV, is highest (1.58) at the upper end of that range. Within 1.5 eV of the Fermi level it is lowest (0.66) at −0.05 eV.", "The remaining notes are on the crystal's structure and ground state.", "The crystal's relaxation moved far from the starting structure.", "The magnetic order is undecided, since the lowest states are too close to rank with confidence.", "Against the structure on which the magnetic orders were first compared, the lowest one's relaxation strains the crystal by up to 2.7%."]}, "run_times": {"this_property": ["Our DFT code, r²SCAN single point with density of states (10 atoms, 432 k-points, 1,764-point k-mesh for the density of states, spin-polarised): 57 s on 16 vCPUs (AMD EPYC)."]}}